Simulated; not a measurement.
{"series": "Selective deposition: each precursor on a layer of butanal on hydroxylated monoclinic ZrO₂(-111), with 4.5 bridging OH per nm²", "what_changes": "the precursor", "about": "These values are gathered from the members' own records, and the series may have further members that aren't given here. A pair of members is compared in the methods that have both. The methods disagree on it if two put it in opposite orders, each by more than any stated margin, and it's otherwise too close to tell if one is within that margin. Signs are counted likewise. A percentage is null where the mean size is within the margin. Agreement between methods doesn't show that they're right.", "quantities": [{"quantity": "the whole precursor's adsorption energy on the full layer, in eV", "methods_and_checks": ["Plane-wave PAW DFT on slabs in the DFT code. Learned potentials proposed the structures, r²SCAN+rVV10 converged them, and any other method is a single point on those. Energies have no zero-point terms. Each member has the fastest of its searched reactions, by transition-state theory at 250 °C and 10 Pa, so the sort can change along the series. A product can fall back until its by-product leaves, or until a further step uses it up, which is assumed to take a second. An H atom that splits off an arriving molecule on a metal is assumed not to return. The layer is one packing in a small periodic cell, on an ideal slab, and a missing molecule repeats in every cell. A real layer has a range of gaps, and boundaries and dirt, and can spread aside to make room. A co-reactant can also change it, as by hydrolysing a silane's remaining ligands. So these numbers don't say whether a real film grows. No barrier in a layer has been checked against a measurement. Forty cases on layers were searched again, from another seed and with twice the effort. In r²SCAN+rVV10, 76 bound states moved by 0.06 eV on average (5% of the binding), and three were lower by 0.2 to 0.9 eV. 126 reactions' tops moved by 0.15 eV (13% of their mean distance from the gas's level): 12 were lower by 0.2 to 1.3 eV, and 14 higher by 0.2 to 1.0. So the fastest rate at 250 °C moved over a hundredfold on 17 of 75 faces. Both searches share their potentials and their rules for sites, and can miss the same path. These are calculated steps on ideal slabs, and no forecast of whether or where a film grows, even where the methods agree. A rule that we built on such steps called 22 of 50 published cases of selective deposition rightly (44%), where always saying “no selectivity” gets 25."], "members": [{"member": "Hf(NMe₂)₄ [tetrakis(dimethylamido)hafnium]", "r²SCAN+rVV10": -0.8, "rev-vdW-DF2": -0.66, "optB88-vdW": -1.04, "HSE06-D3(BJ)": -0.86, "ωB97M-V": -0.92}, {"member": "MoO₂Cl₂ [dichlorodioxomolybdenum]", "note": "It binds more strongly beyond a barrier to its entry.", "r²SCAN+rVV10": -1.43, "rev-vdW-DF2": -1.07, "optB88-vdW": -1.3, "HSE06-D3(BJ)": -1.44, "ωB97M-V": -1.42}, {"member": "Ru(EtCp)₂ [bis(ethylcyclopentadienyl)ruthenium]", "r²SCAN+rVV10": -0.72, "rev-vdW-DF2": -0.55, "optB88-vdW": -0.89, "HSE06-D3(BJ)": -0.75, "ωB97M-V": -0.86}, {"member": "Ru(tmm)(CO)₃ [tricarbonyl(trimethylenemethane)ruthenium]", "r²SCAN+rVV10": -0.59, "rev-vdW-DF2": -0.47, "optB88-vdW": -0.75, "HSE06-D3(BJ)": -0.62, "ωB97M-V": -0.67}]}, {"quantity": "the energy of the fastest reaction's top on the full layer, from the reactants, in eV"}, {"quantity": "the whole precursor's adsorption energy on the layer with one molecule missing, in eV", "methods_and_checks": ["Plane-wave PAW DFT on slabs in the DFT code. Learned potentials proposed the structures, r²SCAN+rVV10 converged them, and any other method is a single point on those. Energies have no zero-point terms. Each member has the fastest of its searched reactions, by transition-state theory at 250 °C and 10 Pa, so the sort can change along the series. A product can fall back until its by-product leaves, or until a further step uses it up, which is assumed to take a second. An H atom that splits off an arriving molecule on a metal is assumed not to return. The layer is one packing in a small periodic cell, on an ideal slab, and a missing molecule repeats in every cell. A real layer has a range of gaps, and boundaries and dirt, and can spread aside to make room. A co-reactant can also change it, as by hydrolysing a silane's remaining ligands. So these numbers don't say whether a real film grows. No barrier in a layer has been checked against a measurement. Forty cases on layers were searched again, from another seed and with twice the effort. In r²SCAN+rVV10, 76 bound states moved by 0.06 eV on average (5% of the binding), and three were lower by 0.2 to 0.9 eV. 126 reactions' tops moved by 0.15 eV (13% of their mean distance from the gas's level): 12 were lower by 0.2 to 1.3 eV, and 14 higher by 0.2 to 1.0. So the fastest rate at 250 °C moved over a hundredfold on 17 of 75 faces. Both searches share their potentials and their rules for sites, and can miss the same path. These are calculated steps on ideal slabs, and no forecast of whether or where a film grows, even where the methods agree. A rule that we built on such steps called 22 of 50 published cases of selective deposition rightly (44%), where always saying “no selectivity” gets 25."], "members": [{"member": "Hf(NMe₂)₄ [tetrakis(dimethylamido)hafnium]", "r²SCAN+rVV10": -2.08, "rev-vdW-DF2": -1.51, "optB88-vdW": -2.0, "HSE06-D3(BJ)": -2.22, "ωB97M-V": -2.5}, {"member": "MoO₂Cl₂ [dichlorodioxomolybdenum]", "r²SCAN+rVV10": -2.22, "rev-vdW-DF2": -1.88, "optB88-vdW": -2.1, "HSE06-D3(BJ)": -2.51}, {"member": "Ru(EtCp)₂ [bis(ethylcyclopentadienyl)ruthenium]", "r²SCAN+rVV10": -1.14, "rev-vdW-DF2": -0.94, "optB88-vdW": -1.35, "HSE06-D3(BJ)": -1.31, "ωB97M-V": -1.32}, {"member": "Ru(tmm)(CO)₃ [tricarbonyl(trimethylenemethane)ruthenium]", "r²SCAN+rVV10": -0.98, "rev-vdW-DF2": -0.78, "optB88-vdW": -1.12, "HSE06-D3(BJ)": -1.04, "ωB97M-V": -1.07}]}, {"quantity": "the energy of the fastest reaction's top on the layer with one molecule missing, from the reactants, in eV"}]}